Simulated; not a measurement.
{"material": "amorphous Sb₂₁Ge₁₃Te₅₈.₁S₇.₉", "family": "chalcogenide glasses", "design": {"Ge": 13, "As": 0, "Sb": 21, "Si": 0, "Ga": 0, "chalcogens": {"Te": 88, "S": 12}}, "nominal_atomic_percent": {"Sb": 21, "Ge": 13, "Te": 58.08, "S": 7.92}, "method": "One small cell of this glass, which a learned potential quenched from the melt. r²SCAN-D3 in the DFT code relaxed the atoms without spin, in a cell whose volume the potential had set, and HSE06 was run on the result. A gap lies between a cell's highest filled and lowest empty levels at Γ. The gap without tail states leaves about four orbitals per hundred atoms out of each band. The formation energy is from the elements' crystals, with no correction. The quench is many orders of magnitude faster than any real melt's, and the glass has no hydrogen or pores, so a deposited film may be denser or lighter. This composition may crystallise or unmix when it is really melted. In tests r²SCAN-D3 lowered the potential's resting cells by 20 to 75 meV/atom, so the potential's structures are approximate.", "check_against_measurements": "None of these values has been checked against measurements.", "atoms_in_the_cell": {"Ge": 10, "S": 6, "Sb": 16, "Te": 44}, "shows_crystalline_order": false, "formation_energy_ev_per_atom": -0.018, "r2scan_gap_ev": 0.745, "r2scan_gap_without_tail_states_ev": 0.999, "hse06_gap_ev": 1.015, "hse06_gap_without_tail_states_ev": 1.291, "relaxation": {"converged": true, "steps": 17, "energy_change_ev": -2.911, "largest_force_left_ev_per_angstrom": 0.04}, "structure_from_the_learned_potential": {"cubic_cell_side_angstrom": 13.669, "positions_angstrom": {"Ge": [[1.147, 3.45, 9.771], [6.356, 8.038, 0.888], [8.967, 6.182, 12.218], [2.016, 12.45, 1.677], [10.162, 2.531, 1.201], [5.878, 7.344, 5.001], [0.219, 9.838, 3.962], [3.621, 5.636, 3.141], [3.47, 5.989, 12.381], [7.912, 1.021, 6.283]], "S": [[3.199, 12.4, 3.569], [10.92, 11.635, 2.059], [4.348, 5.952, 10.192], [9.043, 4.449, 1.656], [8.59, 10.164, 8.201], [4.936, 5.291, 5.093]], "Sb": [[7.559, 4.277, 3.64], [0.778, 3.308, 1.215], [9.673, 9.533, 2.077], [2.79, 5.734, 7.392], [12.243, 11.56, 0.0], [8.062, 7.205, 8.306], [1.95, 13.441, 11.463], [11.76, 5.914, 1.576], [10.568, 10.756, 6.762], [3.917, 13.621, 9.274], [1.919, 13.534, 5.323], [8.691, 10.276, 11.762], [5.043, 3.628, 10.003], [4.666, 2.195, 0.956], [9.021, 3.152, 9.504], [6.444, 11.074, 7.353]], "Te": [[7.998, 0.428, 8.817], [3.843, 12.749, 13.479], [1.1, 10.705, 11.133], [7.137, 7.834, 11.003], [12.622, 2.052, 10.181], [12.567, 0.624, 7.801], [8.391, 6.923, 4.608], [5.598, 11.538, 10.412], [1.231, 6.266, 4.973], [5.355, 8.352, 7.391], [11.829, 3.716, 13.149], [11.829, 8.166, 3.895], [8.603, 0.614, 0.295], [4.135, 8.6, 13.074], [10.507, 5.954, 9.964], [0.956, 6.472, 1.283], [6.689, 1.189, 2.78], [7.416, 3.71, 11.804], [10.321, 13.153, 12.003], [2.927, 2.755, 3.138], [13.642, 0.374, 1.231], [2.539, 3.057, 12.041], [9.485, 3.114, 5.633], [2.686, 2.834, 7.69], [11.103, 1.649, 3.594], [3.477, 9.531, 10.246], [4.644, 8.51, 2.994], [1.061, 9.975, 1.459], [11.682, 8.678, 9.961], [10.788, 8.703, 13.198], [0.492, 5.929, 9.099], [7.317, 10.759, 0.544], [11.948, 11.842, 9.006], [6.985, 10.906, 4.464], [2.034, 8.922, 5.629], [7.038, 4.412, 7.861], [11.872, 8.272, 7.136], [13.12, 12.163, 4.87], [5.446, 5.013, 1.021], [5.485, 1.431, 5.412], [2.781, 11.813, 7.432], [8.997, 12.838, 4.696], [0.845, 6.731, 12.148], [12.789, 4.008, 3.572]]}}, "structure_relaxed_by_dft": {"cubic_cell_side_angstrom": 13.669, "positions_angstrom": {"Ge": [[1.112, 3.609, 9.429], [6.559, 8.097, 0.857], [8.684, 5.939, 12.409], [1.971, 12.455, 1.825], [10.119, 2.456, 1.273], [5.802, 7.635, 4.908], [0.251, 9.888, 4.135], [3.601, 5.796, 3.086], [3.454, 5.857, 12.428], [8.058, 0.855, 5.832]], "S": [[3.163, 12.452, 3.712], [11.027, 11.84, 1.872], [4.339, 5.911, 10.178], [9.139, 4.376, 1.857], [8.475, 10.197, 8.579], [4.888, 5.49, 5.063]], "Sb": [[7.338, 4.279, 3.609], [0.816, 3.438, 1.453], [9.56, 9.864, 2.064], [2.846, 5.96, 7.114], [12.359, 11.541, 13.523], [8.274, 7.152, 8.348], [1.821, 13.16, 11.608], [11.774, 5.932, 1.787], [10.366, 11.108, 7.218], [3.828, 13.504, 9.513], [1.785, 13.593, 5.473], [9.139, 9.895, 11.464], [4.914, 3.575, 9.962], [4.525, 2.362, 1.079], [8.995, 3.152, 9.794], [6.463, 11.197, 7.411]], "Te": [[8.082, 0.088, 8.256], [3.775, 12.781, 13.628], [1.275, 10.346, 11.51], [7.187, 7.763, 10.972], [12.33, 2.591, 9.427], [12.66, 0.545, 7.663], [8.283, 6.878, 4.398], [5.284, 11.277, 10.485], [0.995, 6.426, 4.957], [5.612, 8.256, 7.565], [11.818, 3.741, 13.412], [11.74, 8.45, 4.08], [8.787, 0.599, 0.056], [4.17, 8.504, 13.314], [10.35, 5.611, 10.254], [0.876, 6.589, 1.287], [6.544, 0.927, 2.503], [7.139, 3.602, 11.988], [10.543, 13.111, 11.738], [2.906, 2.791, 3.339], [0.046, 0.448, 1.292], [2.402, 2.954, 11.642], [9.673, 2.919, 5.457], [2.733, 3.094, 7.392], [11.098, 1.403, 3.561], [3.416, 9.357, 9.9], [4.545, 8.591, 2.626], [0.967, 9.987, 1.58], [11.615, 8.81, 10.099], [11.003, 8.73, 13.462], [0.612, 6.163, 9.03], [7.404, 10.725, 0.359], [12.235, 11.738, 9.294], [7.246, 10.712, 4.716], [2.116, 9.022, 5.79], [7.274, 4.322, 7.861], [11.499, 8.492, 7.19], [13.053, 12.193, 4.944], [5.656, 5.01, 1.257], [5.598, 1.283, 5.145], [2.656, 11.83, 7.526], [9.077, 12.832, 4.103], [0.835, 6.608, 11.98], [12.953, 4.177, 3.785]]}}, "run_times": ["a learned potential's quench at 0.5 K/ps in LAMMPS, 4 melts to a run, 4 runs (399 to 401 atoms): 7,040 to 7,238 s each on 4 vCPUs (AMD EPYC).", "a learned potential's quench of 6 small cells in LAMMPS (77 atoms): 198 s on 4 vCPUs (AMD EPYC).", "r²SCAN-D3 relaxation, 6 runs (76 to 77 atoms): 163 to 433 s each on 16 vCPUs (AMD EPYC, Intel Xeon).", "r²SCAN-D3 single point, 6 runs (76 to 77 atoms): 17 to 25 s each on 16 vCPUs (Intel Xeon).", "HSE06 single point, 6 runs (76 to 77 atoms): 29 to 76 s each on 16 vCPUs (AMD EPYC, Intel Xeon)."]}